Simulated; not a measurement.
{"material": "A monolayer of GeS, of SnS's type, at +4% strain along x (with y held), with 180° walls", "series": ["180° walls in a monolayer of GeS: the strain along x (with y held) changes"], "method": "Plane-wave PAW DFT in VASP, with static nuclei and no spin or spin–orbit coupling, for a free-standing layer. The layer's type of structure is assumed, and it may never have been made in that form. Stripes of the two polarities, with two uncharged walls along the first lattice vector, are relaxed in r²SCAN+rVV10, PBEsol and LDA, each on its own uniform layer's lattice, at 600 eV and 8×1 k-points in the wider cell. The starts aren't shaken, so a wall may be at a minimum or at the top of its barrier to motion, and no reconstruction was searched for. The FFT grids are set by hand, so that compared runs share them, and VASP warns wherever one is under its accurate size.", "definitions": "The layer has two puckered planes, in a rectangular cell of 4 atoms. Its polar shift is the metals' along x (armchair), against the chalcogens that they face across the layer. A wall's energy is half the stripes' over the uniform layer's in the same cell, per length, and is negative if stripes are preferred. It's a lone wall's only where the stripes reach nearly the whole uniform shift. Its width is twice the uniform shift over the steepest gradient between rows, and so can't be much under their spacing.", "known_errors": ["These walls weren't checked against measurements. Their energy follows the depth of the polar well, which differs widely between the methods."], "walls that start on a row with an upper metal, in a period of 6 cells": {"energy_of_a_wall_meV_per_A": {"r²SCAN+rVV10": 248.64, "PBEsol": 93.14, "LDA": 88.1}, "share_of_the_uniform_shift_that_the_stripes_reach": {"r²SCAN+rVV10": 1.08, "PBEsol": 0.99, "LDA": 0.97}, "r²SCAN+rVV10": {"distance_between_walls_A": 10.6, "polar_shift_of_each_row_A": [0.0, 0.707, 0.843, 0.771, 0.843, 0.707, 0.0, -0.707, -0.843, -0.771, -0.843, -0.707], "polar_shift_with_no_walls_A": 0.782}}, "walls that start on a row with an upper metal, in a period of 10 cells": {"energy_of_a_wall_meV_per_A": {"r²SCAN+rVV10": 246.31, "PBEsol": 93.11, "LDA": 88.51}, "width_A": {"r²SCAN+rVV10": 4.2, "PBEsol": 5.2, "LDA": 5.4}, "share_of_the_uniform_shift_that_the_stripes_reach": {"r²SCAN+rVV10": 1.09, "PBEsol": 0.99, "LDA": 0.99}, "r²SCAN+rVV10": {"distance_between_walls_A": 17.7, "polar_shift_of_each_row_A": [0.0, 0.712, 0.852, 0.776, 0.77, 0.779, 0.77, 0.776, 0.852, 0.712, 0.0, -0.712, -0.852, -0.776, -0.77, -0.779, -0.77, -0.776, -0.852, -0.712], "polar_shift_with_no_walls_A": 0.782}}, "walls that start between two rows, in a period of 6 cells": {"energy_of_a_wall_meV_per_A": {"r²SCAN+rVV10": 169.36, "PBEsol": 91.07, "LDA": 87.33}, "share_of_the_uniform_shift_that_the_stripes_reach": {"r²SCAN+rVV10": 1.04, "PBEsol": 0.99, "LDA": 0.97}, "r²SCAN+rVV10": {"distance_between_walls_A": 10.6, "polar_shift_of_each_row_A": [-0.795, 0.795, 0.655, 0.812, 0.812, 0.655, 0.795, -0.795, -0.655, -0.812, -0.812, -0.655], "polar_shift_with_no_walls_A": 0.782}}, "walls that start between two rows, in a period of 10 cells": {"energy_of_a_wall_meV_per_A": {"r²SCAN+rVV10": 168.24, "PBEsol": 90.88, "LDA": 87.68}, "width_A": {"r²SCAN+rVV10": 2.0, "PBEsol": 3.7, "LDA": 4.0}, "share_of_the_uniform_shift_that_the_stripes_reach": {"r²SCAN+rVV10": 1.03, "PBEsol": 1.01, "LDA": 0.99}, "r²SCAN+rVV10": {"distance_between_walls_A": 17.7, "polar_shift_of_each_row_A": [-0.784, 0.784, 0.664, 0.807, 0.783, 0.772, 0.772, 0.783, 0.807, 0.664, 0.784, -0.784, -0.664, -0.807, -0.783, -0.772, -0.772, -0.783, -0.807, -0.664], "polar_shift_with_no_walls_A": 0.782}}, "lower_wall_in_the_wider_stripes": {"r²SCAN+rVV10": "between two rows", "PBEsol": "between two rows", "LDA": "between two rows"}, "methods_agree_on_its_energy's_sign": "yes", "r²SCAN+rVV10_structure_of_the_wider_stripes_with_walls_between_two_rows": {"cell_A": [[4.7798, 0.0, 0.0], [0.0, 35.3486, 0.0], [0.0, 0.0, 17.0]], "fractional_positions": {"Ge": "0.8361 0.9969 0.5884; 0.7549 0.0531 0.4116; 0.2433 0.1000 0.5699; 0.7571 0.1516 0.4204; 0.2559 0.2001 0.5745; 0.7538 0.2507 0.4233; 0.2538 0.2993 0.5767; 0.7559 0.3499 0.4255; 0.2571 0.3984 0.5796; 0.7433 0.4500 0.4301; 0.2549 0.4969 0.5884; 0.3361 0.5531 0.4116; 0.8476 0.6000 0.5699; 0.3338 0.6516 0.4204; 0.8350 0.7001 0.5745; 0.3371 0.7507 0.4233; 0.8371 0.7993 0.5767; 0.3350 0.8499 0.4255; 0.8338 0.8984 0.5796; 0.3476 0.9500 0.4301", "S": "0.5909 0.0526 0.5424; 0.0000 0.9974 0.4576; 0.5882 0.1503 0.5544; 0.1043 0.1021 0.4346; 0.5923 0.2499 0.5576; 0.0921 0.2012 0.4403; 0.5921 0.3488 0.5597; 0.0923 0.3001 0.4424; 0.6043 0.4479 0.5654; 0.0882 0.3997 0.4456; 0.5000 0.5526 0.5424; 0.0909 0.4974 0.4576; 0.5027 0.6503 0.5544; 0.9866 0.6021 0.4346; 0.4986 0.7499 0.5576; 0.9988 0.7012 0.4403; 0.4988 0.8488 0.5597; 0.9986 0.8001 0.4424; 0.4866 0.9479 0.5654; 0.0027 0.8997 0.4456"}}, "run_times": ["r²SCAN+rVV10 relaxation in VASP, 16 runs (4 to 40 atoms): 582 to 13,362 s each on 32 vCPUs (AMD EPYC, Intel Xeon).", "r²SCAN+rVV10 relaxation in VASP, 3 runs (4 atoms): 236 to 514 s each on 16 vCPUs (AMD EPYC).", "PBEsol relaxation in VASP, 3 runs (4 atoms): 204 to 556 s each on 8 vCPUs (AMD EPYC, Intel Xeon).", "PBEsol relaxation in VASP (4 atoms): 378 s on 16 vCPUs (AMD EPYC).", "PBEsol relaxation in VASP, 10 runs (24 to 40 atoms): 303 to 3,666 s each on 32 vCPUs (AMD EPYC, Intel Xeon).", "LDA relaxation in VASP, 3 runs (4 atoms): 193 to 351 s each on 8 vCPUs (AMD EPYC).", "LDA relaxation in VASP (4 atoms): 281 s on 16 vCPUs (AMD EPYC).", "LDA relaxation in VASP, 9 runs (24 to 40 atoms): 289 to 6,132 s each on 32 vCPUs (AMD EPYC, Intel Xeon)."]}